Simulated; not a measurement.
{"formula": "Ba3LuSb3", "space_group": "C2/c", "property": "orbital make-up of the electronic states", "method": {"name": "r²SCAN+rVV10, with Löwdin's projections of the states", "program": "our DFT code", "known_error": "In our tests on 61 crystals, our DFT code and VASP agreed within 0.05 eV on a centre and 1 point on a share nine times in ten, but another choice of orbitals often changes a share by 10 to 60% of itself, and typically moves a centre by 0.1 eV, or by 0.3 for an early metal's d and 0.7 for a metal's p."}, "notes": ["Our DFT code projects the states on free atoms' orbitals, made orthogonal by Löwdin's method, and our own script averages over energy, so counts and shares are approximate.", "A shell's centre is the mean energy of the middle 80% of its filled states, over all its element's atoms, and its marks are the means around their 10% and 90% points. Its count includes its share of the bonds, so a formally empty shell has one too.", "Energies are from the valence-band top, and states are counted down to −12 eV, or −17 for Ba 5p, Lu 5d, Sb 5s and Sb 5p. A shell may have gaps between its marks, so its centre is a mean and needn't be a level. Weight in a distant band can pull a mark far out, and the centre too.", "The shares of the highest filled and the lowest empty state are means over any states that are degenerate with them. Those within 0.3 eV can differ, since a flatter band nearby can outweigh that state.", "The rest of the states lies in shells that aren't named, such as most elements' outer s, or in no orbital, as between the atoms. Most metals' empty p shells aren't projected on, so their neighbours' counts and shares take in part of that weight.", "The empty d shell of Ba is projected on for the shares, and not for the counts.", "The d shells of Ba and Lu are wide enough to take in part of the neighbours' states, so their weight in the filled states can be too high.", "r²SCAN puts Lu's filled 4f levels too high, so their centre is too shallow.", "These states are calculated without spin–orbit coupling, which would split Ba 5p, Lu 4f and Sb 5p."], "caution": "The crystal's structure or ground state is in some doubt; see the notes after the results.", "structure": {"cell": {"a": 10.564, "b": 13.487, "c": 8.564, "beta": 119.68}, "sites": [["Ba", "4a", 0, 0, 0], ["Ba", "8f", 0.1663, 0.2935, 0.1967], ["Lu", "4e", 0, 0.5591, 0.25], ["Sb", "4e", 0, 0.7847, 0.25], ["Sb", "8f", 0.1987, 0.4341, 0.5699]], "relaxed_in": "r²SCAN+rVV10", "starting_structure": "a guess, made by putting other elements into another crystal's structure, and relaxing or resizing it with learned potentials"}, "values": {"filled_shells": {"Ba 5p": {"electrons_per_atom": 6.0, "centre_eV": -13.86, "lower_mark_eV": -14.1, "upper_mark_eV": -13.6}, "Lu 5d": {"electrons_per_atom": 2.0, "centre_eV": null, "lower_mark_eV": null, "upper_mark_eV": -1.0}, "Lu 4f": {"electrons_per_atom": 14.0, "centre_eV": -5.48, "lower_mark_eV": -5.5, "upper_mark_eV": -5.4}, "Sb 5s": {"electrons_per_atom": 1.7, "centre_eV": -8.5, "lower_mark_eV": -9.0, "upper_mark_eV": -7.8}, "Sb 5p": {"electrons_per_atom": 4.6, "centre_eV": -1.66, "lower_mark_eV": -2.9, "upper_mark_eV": -0.8}}, "shares_within_0.3_eV_of_the_valence_band_top_percent": {"Sb 5p": 76, "Ba 5d": 14, "Lu 5d": 5, "Sb 5s": 1, "the rest": 5}, "shares_within_0.3_eV_of_the_conduction_band_bottom_percent": {"Ba 5d": 61, "Lu 5d": 25, "Sb 5p": 5, "Sb 5s": 1, "the rest": 8}, "shares_of_the_highest_filled_state_percent": {"Sb 5p": 87, "Ba 5d": 6, "Lu 5d": 2, "the rest": 4}, "shares_of_the_lowest_empty_state_percent": {"Ba 5d": 70, "Lu 5d": 13, "Sb 5p": 1, "Sb 5s": 1, "the rest": 14}}, "ground_state": {"method": "r²SCAN+rVV10", "program": "our DFT code", "energy_above_hull_meV_per_atom": 0, "magnetic_order": "none"}, "notes_on_the_results": {"notes": ["Part of Lu 5d lies far down, among the s bands, which pull its lower mark down to −8.5 eV, and can pull its centre too, which comes out at −2.48 eV, so neither is given as a value.", "The highest energy at which Ba 5p holds most of the states is −13.61 eV, and the next band begins 4.25 eV above that.", "The remaining notes are on the crystal's structure and ground state.", "In r²SCAN+rVV10, a gap as narrow as this crystal's is often half the real one, or less."]}, "run_times": {"this_property": ["Our DFT code, r²SCAN+rVV10 single point with density of states, 2 runs (14 atoms, 4×4×4 k-mesh, 8×8×8 k-mesh for the density of states): 96 s to 2.6 min each on 16 vCPUs (Intel Xeon).", "Of these, the runs added for the analysis of the shells (methods run: r²SCAN+rVV10) used 26 vCPU-minutes.", "Of these, the runs added for the analysis of the band edges (methods run: r²SCAN+rVV10) used 42 vCPU-minutes.", "A calculation may also rest on runs that weren't added for it."]}}